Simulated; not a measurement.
{"material": "I4₁md TaP(103) on R-3m NaInSe₂(10-14)", "family": "metals on semiconductors and insulators", "design": {"substrate": "NaInSe2", "film": "TaP", "fit": 1}, "method": "One abrupt interface between two stoichiometric slabs in vacuum, at 0 K, with the film strained to the substrate. Indices are on the axes of each space group's standard setting. Each crystal was relaxed beforehand in r²SCAN+rVV10 in VASP. The learned potential PET-MAD ranked its faces and endings, and with D3 chose the arrangement, and but for magnetic metals and some other magnets set the film's thinning and inner displacements and each slab's far face, which DFT holds as they are. r²SCAN+rVV10 in our DFT code (PAW, 480 eV, dipole correction) relaxed up to 6 Å on each side of the interface, and the same atoms of each slab alone, for up to three pairs of endings. The values are those of the pair with the highest work of separation less the cost of its two cuts, which is the potential's less what the bare slabs gain in DFT. Band edges are those of the unstrained bulk crystals in HSE06, plus any spin–orbit shift from r²SCAN in VASP, lined up by the atoms' potentials in each slab's middle, and followed to the interface along any field there.", "check_against_measurements": {"summary": "The barriers were compared with published measurements on 249 pairs, whatever face was measured and with a pair's two barriers related by its measured gap, and were 0.45 eV off for electrons and 0.53 for holes (root mean square), with the largest misses on wide gaps. Their differences between two substrates under one metal beat predicting none, though for electrons only narrowly without the gaps of over 5 eV, but those between two metals on one substrate didn't: they were 0.44 eV off against 0.38, though 70% of those measured at 0.2 eV or more had the right sign. The works were compared with those of 62 pairs, mostly from liquid drops on ceramics or glass and then raised by 28% (the median by which the solid metals' calculated surface energies exceed their liquids' measured surface tensions), and were 0.76 J/m² too high on average, most of all on nitrides, SiC and diamond, and their differences were worse than predicting none (1.04 against 0.54 J/m²). The dipole is unchecked. Where two metals' barriers were calculated to differ by 0.65 eV or more, the measured difference was typically a third of that, so a ranking of metals is the calculation's, and may not hold in real contacts. The 25 electron barriers that were calculated at 0.6 eV or less, with 1.5 eV or more for holes, were 0.5 eV too low on average. About a fifth of the library was added after this comparison: most of its magnets, ordered alloys and semimetals, every crystal of over 24 atoms, and those with Pr, Nd or a noble gas. Eleven electron barriers with those metals, seven of them Cr's, were then 0.77 eV off, or 0.43 without Cr on BN, which was 2.2 eV too low. Three more were stopped unfinished.", "properties": {"electron barrier": {"bar": "missed, with an error in a change of substrate of 0.63 eV, against a bar of 0.40 and 1.31 for predicting no change", "least_change_taken_as_resolved": "0.65 eV"}, "hole barrier": {"bar": "missed, with an error in a change of substrate of 0.80 eV, against a bar of 0.40 and 1.71 for predicting no change", "least_change_taken_as_resolved": "0.8 eV"}}, "failed": {"a barrier's change between two metals on one substrate": "an error of 0.44 eV, against a bar of 0.40 and 0.38 for predicting no change", "work of separation": "an error in a change of 1.04 J/m², against a bar of 0.45 and 0.54 for predicting no change"}}, "known_limit": "Against measurements of liquid metals on crystals with a gap, this method's works of separation did worse than predicting no change. They are those of ideal, clean faces, and can be many times the measured ones, above all on diamond, SiC and nitrides. Our DFT code often warns that a k-mesh, which is shifted off Γ, lacks the crystal's symmetry. For 107 bulk crystals with that warning, the HSE06 gaps were within 0.1 eV of VASP's. Its effect on the slabs is untested.", "warnings": ["Nothing tests how far the two crystals would react in time, or whether this interface could be grown. Other faces, endings or oxygen contents can give very different values."], "caution": "Some of these results are doubtful; see the notes after them.", "substrate": {"formula": "NaInSe2", "space_group": "R-3m", "lattice_lengths_A": [3.979, 3.979, 20.692], "face": "(10-14)", "cells_in_the_ending": 1, "outer_planes_before_relaxing": "NaInSe₂, NaInSe₂ at 3.0 Å", "on_the_relaxed_bare_face": "each element's outermost atom lies at a depth of 0.0 Å for Se, 0.2 Å for Na and 0.5 Å for In", "hse06_gap_eV": 1.78, "r2scan_rvv10_gap_without_spin_orbit_coupling_eV": 1.46, "spin_orbit_coupling_included": true, "bare_ionisation_energy_eV": 5.6, "bare_electron_affinity_eV": 3.82}, "film": {"formula": "TaP", "space_group": "I4_1md", "lattice_lengths_A": [3.318, 3.318, 11.35], "face": "(103)", "cells_in_the_ending": 1, "outer_planes_before_relaxing": "P, TaP at 0.6 Å, Ta at 1.2 Å, P at 2.5 Å", "on_the_relaxed_bare_face": "each element's outermost atom lies at a depth of 0.0 Å for P and 0.7 Å for Ta", "note": "The lattice lengths are the unstrained crystal's, and the bare levels the strained film's.", "bare_work_function_eV": 5.0}, "fit": "5 cells of TaP(103) on 4 of NaInSe₂(10-14), with [3-1-1] along [1-210], in 131.9 Å² and 228 atoms; the film is strained by +3.7% and +1.6% in the plane and −1.5% along its normal", "values": {"electron_barrier_eV": 0.1, "hole_barrier_eV": 1.69, "work_of_separation_J_per_m2": 0.65, "shortest_distance_across_A": 2.36, "interface_dipole_eV": 1.08}, "standard_errors": {"electron_barrier_eV": 0.2, "hole_barrier_eV": 0.2, "interface_dipole_eV": 0.2}, "definitions": {"electron_barrier_eV": "The substrate's conduction edge less the Fermi level.", "hole_barrier_eV": "The Fermi level less the substrate's valence edge.", "work_of_separation_J_per_m2": "The energy to part the interface into two relaxed slabs, with the film still strained.", "shortest_distance_across_A": "The shortest distance between an atom of the substrate and one of the film.", "interface_dipole_eV": "How far joining raises the film's levels against the substrate's, from where a common vacuum level puts them.", "standard_errors": "Rough allowances for tied endings, a field in a slab, charge in r²SCAN's bands or a semimetal's gap on the k-mesh. They aren't statistical, and leave out the method's own error."}, "search": ["the learned potential PET-MAD, with D3's dispersion, relaxed 32 placings, and has a work of separation of 0.80 J/m² for this one", "NaInSe₂ ends, before relaxing and in one cell of its face, in NaInSe₂, NaInSe₂ at 3.0 Å", "TaP ends, before relaxing and in one cell of its face, in P, TaP at 0.6 Å, Ta at 1.2 Å, P at 2.5 Å"], "other_endings": [], "bonding": "shortest distance across 2.36 Å (P–Se, the film's atom first); contacts within 1.17 times their covalent radii and 0.7 Å of both atoms' shortest: P–Se 0.8 per nm² at 2.36 Å, P–In 2.3 per nm² at 2.59–2.90 Å, Ta–Se 4.5 per nm² at 2.72–3.35 Å, P–Na 3.8 per nm² at 2.82–3.14 Å, Ta–In 1.5 per nm² at 2.91–3.14 Å, Ta–Na 1.5 per nm² at 3.43–3.50 Å", "structure": {"cell_A": [[-7.959, 0.0, 0.0], [-3.979, -16.576, 0.0], [0.0, 0.0, 48.0]], "symbols": "Se Na In Se Se Na In Se Se Na In Se Se Na In Se Se Na In Se Se Na In Se Se Na In Se Se Na In Se Se Na In Se Se Na In Se Se Na In Se Se Na In Se Se Na In Se Se Na In Se Se Na In Se Se Na In Se Se Na In Se Se Na In Se Se Na In Se Se Na In Se Se Na In Se Se Na In Se Se Na In Se Se Na In Se Se Na In Se Se Na In Se Se Na In Se Se Na In Se Se Na In Se Se Na In Se Se Na In Se Se Na In Se Ta Ta P P Ta Ta P P Ta Ta P P Ta Ta P P Ta Ta P P Ta Ta P P Ta Ta P P Ta Ta P P Ta Ta P P Ta Ta P P Ta Ta P P Ta Ta P P Ta Ta P P Ta Ta P P Ta Ta P P Ta Ta P P Ta Ta P P Ta Ta P P Ta Ta P P Ta Ta P P Ta Ta P P Ta Ta P P Ta Ta P P Ta Ta P P Ta Ta P P", "substrate_atoms": 128, "positions_from_the_learned_potential_A": [[-7.95, -2.87, 7.27], [-5.96, -5.15, 7.48], [-5.96, -1.13, 7.77], [-3.98, -7.46, 7.6], [-5.97, -0.98, 10.42], [-7.96, -3.21, 10.3], [-7.96, -7.32, 10.36], [-5.97, -5.42, 10.47], [-7.96, -7.33, 13.15], [-5.97, -1.27, 13.25], [-5.97, -5.41, 13.25], [-3.98, -3.49, 13.35], [-5.97, -5.42, 16.02], [-7.96, -7.64, 16.12], [-7.96, -3.5, 16.12], [-5.97, -1.58, 16.22], [-7.96, -3.51, 18.89], [-5.97, -5.73, 18.99], [-5.97, -1.59, 18.99], [-3.98, -7.95, 19.08], [-5.97, -1.6, 21.76], [-7.96, -3.82, 21.85], [-7.96, -7.97, 21.85], [-5.97, -6.04, 21.95], [-7.94, -7.96, 24.63], [-5.99, -1.84, 24.77], [-6.01, -6.02, 24.58], [-4.1, -4.1, 24.89], [-6.38, -5.76, 27.96], [-7.77, -7.98, 27.41], [-8.14, -3.97, 27.45], [-6.07, -2.12, 27.92], [-3.97, -2.87, 7.27], [-1.98, -5.15, 7.48], [-1.98, -1.13, 7.77], [-7.96, -7.46, 7.6], [-1.99, -0.98, 10.42], [-3.98, -3.21, 10.3], [-3.98, -7.32, 10.36], [-1.99, -5.42, 10.47], [-3.98, -7.33, 13.15], [-1.99, -1.27, 13.25], [-1.99, -5.41, 13.25], [-7.96, -3.49, 13.35], [-1.99, -5.42, 16.02], [-3.98, -7.64, 16.12], [-3.98, -3.5, 16.12], [-1.99, -1.58, 16.22], [-3.98, -3.51, 18.89], [-1.99, -5.73, 18.99], [-1.99, -1.59, 18.99], [-7.96, -7.95, 19.08], [-1.99, -1.6, 21.76], [-3.98, -3.82, 21.85], [-3.98, -7.97, 21.85], [-1.99, -6.04, 21.95], [-4.06, -7.96, 24.69], [-2.0, -1.84, 24.72], [-2.05, -6.07, 24.71], [-8.0, -4.09, 24.77], [-2.1, -6.1, 27.37], [-3.5, -8.52, 28.01], [-4.06, -4.2, 27.59], [-2.09, -2.37, 28.15], [-7.95, -11.16, 7.27], [-5.96, -13.44, 7.48], [-5.96, -9.42, 7.77], [-3.98, -15.75, 7.6], [-5.97, -9.27, 10.42], [-7.96, -11.5, 10.3], [-7.96, -15.61, 10.36], [-5.97, -13.71, 10.47], [-7.96, -15.62, 13.15], [-5.97, -9.55, 13.25], [-5.97, -13.7, 13.25], [-3.98, -11.77, 13.35], [-5.97, -13.71, 16.02], [-7.96, -15.93, 16.12], [-7.96, -11.79, 16.12], [-5.97, -9.86, 16.22], [-7.96, -11.8, 18.89], [-5.97, -14.02, 18.99], [-5.97, -9.88, 18.99], [-3.98, -16.24, 19.08], [-5.97, -9.89, 21.76], [-7.96, -12.11, 21.85], [-7.96, -16.25, 21.85], [-5.97, -14.33, 21.95], [-7.97, -16.19, 24.62], [-5.92, -10.25, 24.73], [-5.83, -14.25, 24.65], [-3.85, -12.42, 24.92], [-5.85, -14.67, 27.27], [-3.98, -0.12, 27.41], [-7.6, -12.65, 27.73], [-5.29, -10.85, 27.79], [-3.97, -11.16, 7.27], [-9.94, -13.44, 7.48], [-9.94, -9.42, 7.77], [-7.96, -15.75, 7.6], [-9.95, -9.27, 10.42], [-3.98, -11.5, 10.3], [-3.98, -15.61, 10.36], [-9.95, -13.71, 10.47], [-3.98, -15.62, 13.15], [-9.95, -9.55, 13.25], [-9.95, -13.7, 13.25], [-7.96, -11.77, 13.35], [-9.95, -13.71, 16.02], [-3.98, -15.93, 16.12], [-3.98, -11.79, 16.12], [-9.95, -9.86, 16.22], [-3.98, -11.8, 18.89], [-9.95, -14.02, 18.99], [-9.95, -9.88, 18.99], [-7.96, -16.24, 19.08], [-9.95, -9.89, 21.76], [-3.98, -12.11, 21.85], [-3.98, -16.25, 21.85], [-9.95, -14.33, 21.95], [-3.92, -16.27, 24.63], [-9.95, -10.22, 24.65], [-9.95, -14.31, 24.62], [-7.97, -12.37, 25.06], [-9.7, -14.45, 28.05], [-7.94, -0.05, 28.08], [-3.99, -13.1, 28.55], [-8.71, -10.13, 28.78], [-6.46, -14.16, 40.6], [-9.83, -13.39, 40.28], [-4.24, -12.92, 40.73], [-7.71, -12.12, 40.02], [-4.39, -14.62, 38.67], [-7.61, -13.89, 38.05], [-10.16, -13.35, 37.94], [-5.41, -12.63, 37.41], [-9.35, -11.79, 36.14], [-5.43, -14.37, 35.56], [-7.95, -13.85, 35.53], [-3.25, -13.11, 34.96], [-7.17, -12.27, 33.69], [-10.41, -11.55, 33.1], [-5.78, -14.35, 33.12], [-9.03, -13.6, 32.49], [-4.97, -12.8, 31.31], [-8.19, -11.98, 30.68], [-2.8, -11.52, 30.63], [-6.9, -14.02, 30.18], [-3.28, -0.89, 40.6], [-6.64, -0.12, 40.28], [-5.04, -16.23, 40.73], [-8.51, -15.44, 40.02], [-1.2, -1.36, 38.67], [-4.42, -0.63, 38.05], [-6.97, -0.09, 37.94], [-6.21, -15.95, 37.41], [-10.14, -15.1, 36.14], [-2.25, -1.11, 35.56], [-4.76, -0.59, 35.53], [-4.04, -16.43, 34.95], [-7.97, -15.59, 33.7], [-11.21, -14.86, 33.12], [-2.59, -1.1, 33.07], [-5.83, -0.33, 32.46], [-5.83, -16.07, 31.28], [-9.07, -15.28, 30.64], [-3.65, -14.92, 30.68], [-3.76, -0.72, 30.11], [-4.08, -4.21, 40.6], [-7.44, -3.44, 40.28], [-1.86, -2.97, 40.73], [-5.32, -2.17, 40.02], [-2.0, -4.67, 38.67], [-5.22, -3.95, 38.05], [-7.77, -3.41, 37.94], [-3.02, -2.69, 37.41], [-6.96, -1.84, 36.14], [-3.05, -4.43, 35.56], [-5.56, -3.9, 35.53], [-0.86, -3.17, 34.94], [-4.78, -2.33, 33.67], [-8.02, -1.6, 33.1], [-3.36, -4.36, 33.06], [-6.62, -3.65, 32.43], [-2.54, -2.78, 31.11], [-5.86, -2.06, 30.6], [-0.39, -1.48, 30.64], [-4.5, -4.16, 30.12], [-4.87, -7.52, 40.6], [-8.23, -6.76, 40.28], [-2.65, -6.29, 40.73], [-6.12, -5.49, 40.02], [-2.8, -7.99, 38.67], [-6.02, -7.26, 38.05], [-8.57, -6.72, 37.94], [-3.82, -6.0, 37.41], [-7.75, -5.16, 36.14], [-3.84, -7.74, 35.56], [-6.36, -7.22, 35.53], [-1.65, -6.48, 34.94], [-5.56, -5.64, 33.68], [-8.81, -4.91, 33.07], [-4.16, -7.69, 33.1], [-7.42, -6.98, 32.5], [-3.39, -6.15, 31.25], [-6.63, -5.48, 30.68], [-1.19, -4.91, 30.59], [-5.29, -7.56, 30.1], [-5.67, -10.84, 40.6], [-9.03, -10.07, 40.28], [-3.45, -9.6, 40.73], [-6.92, -8.81, 40.02], [-3.59, -11.3, 38.67], [-6.81, -10.58, 38.05], [-9.36, -10.04, 37.94], [-4.62, -9.32, 37.41], [-8.55, -8.47, 36.14], [-4.64, -11.06, 35.56], [-7.15, -10.53, 35.53], [-2.45, -9.8, 34.96], [-6.36, -8.97, 33.7], [-9.6, -8.24, 33.1], [-4.96, -11.02, 33.11], [-8.21, -10.3, 32.52], [-4.13, -9.44, 31.31], [-7.42, -8.79, 30.72], [-1.99, -8.14, 30.65], [-5.94, -10.78, 30.08]], "relaxed_positions_A": [[-7.95, -2.87, 7.27], [-5.96, -5.15, 7.48], [-5.96, -1.13, 7.77], [-3.98, -7.46, 7.6], [-5.97, -0.98, 10.42], [-7.96, -3.21, 10.3], [-7.96, -7.32, 10.36], [-5.97, -5.42, 10.47], [-7.96, -7.33, 13.15], [-5.97, -1.27, 13.25], [-5.97, -5.41, 13.25], [-3.98, -3.49, 13.35], [-5.97, -5.42, 16.02], [-7.96, -7.64, 16.12], [-7.96, -3.5, 16.12], [-5.97, -1.58, 16.22], [-7.96, -3.51, 18.89], [-5.97, -5.73, 18.99], [-5.97, -1.59, 18.99], [-3.98, -7.95, 19.08], [-5.97, -1.6, 21.76], [-7.96, -3.82, 21.85], [-7.96, -7.97, 21.85], [-5.97, -6.04, 21.95], [-7.95, -7.98, 24.62], [-5.99, -1.87, 24.82], [-6.01, -6.03, 24.62], [-4.11, -4.12, 24.85], [-6.33, -5.76, 27.91], [-7.72, -8.03, 27.43], [-8.13, -3.98, 27.46], [-6.08, -2.13, 27.93], [-3.97, -2.87, 7.27], [-1.98, -5.15, 7.48], [-1.98, -1.13, 7.77], [-7.96, -7.46, 7.6], [-1.99, -0.98, 10.42], [-3.98, -3.21, 10.3], [-3.98, -7.32, 10.36], [-1.99, -5.42, 10.47], [-3.98, -7.33, 13.15], [-1.99, -1.27, 13.25], [-1.99, -5.41, 13.25], [-7.96, -3.49, 13.35], [-1.99, -5.42, 16.02], [-3.98, -7.64, 16.12], [-3.98, -3.5, 16.12], [-1.99, -1.58, 16.22], [-3.98, -3.51, 18.89], [-1.99, -5.73, 18.99], [-1.99, -1.59, 18.99], [-7.96, -7.95, 19.08], [-1.99, -1.6, 21.76], [-3.98, -3.82, 21.85], [-3.98, -7.97, 21.85], [-1.99, -6.04, 21.95], [-4.05, -7.98, 24.67], [-2.0, -1.86, 24.78], [-2.06, -6.05, 24.75], [-7.98, -4.12, 24.74], [-2.09, -6.11, 27.39], [-3.45, -8.54, 27.99], [-4.04, -4.18, 27.61], [-2.08, -2.31, 27.91], [-7.95, -11.16, 7.27], [-5.96, -13.44, 7.48], [-5.96, -9.42, 7.77], [-3.98, -15.75, 7.6], [-5.97, -9.27, 10.42], [-7.96, -11.5, 10.3], [-7.96, -15.61, 10.36], [-5.97, -13.71, 10.47], [-7.96, -15.62, 13.15], [-5.97, -9.55, 13.25], [-5.97, -13.7, 13.25], [-3.98, -11.77, 13.35], [-5.97, -13.71, 16.02], [-7.96, -15.93, 16.12], [-7.96, -11.79, 16.12], [-5.97, -9.86, 16.22], [-7.96, -11.8, 18.89], [-5.97, -14.02, 18.99], [-5.97, -9.88, 18.99], [-3.98, -16.24, 19.08], [-5.97, -9.89, 21.76], [-7.96, -12.11, 21.85], [-7.96, -16.25, 21.85], [-5.97, -14.33, 21.95], [-7.97, -16.21, 24.6], [-5.92, -10.26, 24.78], [-5.84, -14.27, 24.67], [-3.85, -12.42, 24.88], [-5.87, -14.66, 27.25], [-3.99, -0.09, 27.43], [-7.61, -12.6, 27.73], [-5.35, -10.76, 27.87], [-3.97, -11.16, 7.27], [-9.94, -13.44, 7.48], [-9.94, -9.42, 7.77], [-7.96, -15.75, 7.6], [-9.95, -9.27, 10.42], [-3.98, -11.5, 10.3], [-3.98, -15.61, 10.36], [-9.95, -13.71, 10.47], [-3.98, -15.62, 13.15], [-9.95, -9.55, 13.25], [-9.95, -13.7, 13.25], [-7.96, -11.77, 13.35], [-9.95, -13.71, 16.02], [-3.98, -15.93, 16.12], [-3.98, -11.79, 16.12], [-9.95, -9.86, 16.22], [-3.98, -11.8, 18.89], [-9.95, -14.02, 18.99], [-9.95, -9.88, 18.99], [-7.96, -16.24, 19.08], [-9.95, -9.89, 21.76], [-3.98, -12.11, 21.85], [-3.98, -16.25, 21.85], [-9.95, -14.33, 21.95], [-3.92, -16.28, 24.6], [-9.94, -10.23, 24.7], [-9.95, -14.31, 24.65], [-7.95, -12.39, 24.99], [-9.69, -14.38, 28.07], [-7.95, -0.05, 28.07], [-4.05, -13.09, 28.57], [-8.75, -10.17, 28.76], [-6.47, -14.15, 40.65], [-9.83, -13.38, 40.33], [-4.25, -12.92, 40.78], [-7.72, -12.12, 40.07], [-4.39, -14.62, 38.72], [-7.61, -13.89, 38.09], [-10.16, -13.35, 37.98], [-5.42, -12.63, 37.45], [-9.35, -11.78, 36.18], [-5.44, -14.37, 35.61], [-7.95, -13.85, 35.58], [-3.26, -13.11, 35.01], [-7.18, -12.28, 33.74], [-10.43, -11.54, 33.16], [-5.79, -14.35, 33.15], [-9.04, -13.6, 32.56], [-4.95, -12.84, 31.33], [-8.24, -11.99, 30.75], [-2.8, -11.55, 30.68], [-6.92, -13.98, 30.21], [-3.28, -0.89, 40.65], [-6.65, -0.12, 40.33], [-5.04, -16.23, 40.78], [-8.51, -15.43, 40.07], [-1.21, -1.36, 38.72], [-4.43, -0.63, 38.09], [-6.98, -0.09, 37.98], [-6.21, -15.95, 37.45], [-10.15, -15.1, 36.18], [-2.26, -1.11, 35.61], [-4.77, -0.59, 35.58], [-4.05, -16.44, 35.01], [-7.98, -15.59, 33.73], [-11.22, -14.87, 33.17], [-2.6, -1.09, 33.12], [-5.85, -0.34, 32.53], [-5.84, -16.09, 31.3], [-9.08, -15.26, 30.69], [-3.66, -14.94, 30.71], [-3.79, -0.72, 30.18], [-4.08, -4.21, 40.65], [-7.44, -3.44, 40.33], [-1.86, -2.97, 40.78], [-5.33, -2.17, 40.07], [-2.01, -4.67, 38.72], [-5.23, -3.95, 38.09], [-7.78, -3.4, 37.98], [-3.03, -2.69, 37.45], [-6.96, -1.84, 36.18], [-3.05, -4.43, 35.61], [-5.57, -3.9, 35.58], [-0.86, -3.17, 35.0], [-4.79, -2.33, 33.71], [-8.04, -1.6, 33.14], [-3.36, -4.37, 33.11], [-6.63, -3.66, 32.47], [-2.56, -2.79, 31.2], [-5.87, -2.05, 30.64], [-0.41, -1.5, 30.67], [-4.5, -4.16, 30.16], [-4.88, -7.52, 40.65], [-8.24, -6.75, 40.33], [-2.66, -6.29, 40.78], [-6.13, -5.49, 40.07], [-2.8, -7.99, 38.72], [-6.02, -7.26, 38.09], [-8.57, -6.72, 37.98], [-3.83, -6.0, 37.45], [-7.76, -5.15, 36.18], [-3.85, -7.74, 35.61], [-6.36, -7.22, 35.58], [-1.66, -6.48, 35.0], [-5.57, -5.64, 33.71], [-8.82, -4.91, 33.12], [-4.16, -7.7, 33.14], [-7.41, -6.98, 32.55], [-3.39, -6.15, 31.29], [-6.63, -5.5, 30.69], [-1.19, -4.9, 30.62], [-5.3, -7.57, 30.17], [-5.67, -10.84, 40.65], [-9.03, -10.07, 40.33], [-3.45, -9.6, 40.78], [-6.92, -8.8, 40.07], [-3.6, -11.3, 38.72], [-6.82, -10.58, 38.09], [-9.37, -10.04, 37.98], [-4.62, -9.32, 37.45], [-8.56, -8.47, 36.18], [-4.64, -11.06, 35.61], [-7.16, -10.53, 35.58], [-2.46, -9.8, 35.01], [-6.36, -8.96, 33.73], [-9.61, -8.23, 33.14], [-4.98, -11.02, 33.13], [-8.2, -10.3, 32.58], [-4.11, -9.43, 31.32], [-7.44, -8.78, 30.76], [-1.97, -8.1, 30.67], [-5.97, -10.79, 30.15]], "largest_force_eV_per_A": 0.075}, "notes_on_the_results": {"warnings": ["The Fermi level has reached r²SCAN's own conduction band, whose carriers hold it back, so the barriers are less sure. The edges are read just behind the relaxed atoms.", "TaP has few states at its Fermi level, which its faces, strain or doping can therefore move, and it's calculated without spin–orbit coupling.", "The joined cell has rearranged, moving an atom of Se in NaInSe₂ by 1.6 Å, and another search could end elsewhere."]}, "run_times": ["structure search with the learned potential PET-MAD and D3 (228 atoms): 447 s on 16 vCPUs (AMD EPYC).", "r²SCAN+rVV10 potentials and edges of a bulk crystal in our DFT code (4 atoms): 10 s on 16 vCPUs (AMD EPYC).", "HSE06 band edges of a bulk crystal in our DFT code (4 atoms): 7 s on 16 vCPUs (AMD EPYC).", "r²SCAN+rVV10 relaxation of a slab in our DFT code, 3 runs (100 to 228 atoms): 93 to 1,277 s each on 16 vCPUs (AMD EPYC).", "r²SCAN+rVV10 single point of a slab in our DFT code (228 atoms): 404 s on 60 vCPUs (AMD EPYC).", "r²SCAN+rVV10 single point of a slab in our DFT code, 2 runs (100 to 128 atoms): 57 to 232 s each on 16 vCPUs (AMD EPYC, Intel Xeon)."]}